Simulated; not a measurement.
{"series": "Ordered monolayers: R = 11-aminoundecyl; bare GaN(10-10); 3.04 molecules per nm²", "what_changes": "the head", "about": "These values are gathered from the members' own records, and the series may have further members that aren't given here. A pair of members is compared in the methods that have both. The methods disagree on it if two put it in opposite orders, each by more than any stated margin, and it's otherwise too close to tell if one is within that margin. Signs are counted likewise. A percentage is null where the mean size is within the margin. Agreement between methods doesn't show that they're right.", "quantities": [{"quantity": "the energy of the equation, per molecule, in eV", "methods_and_checks": ["Plane-wave PAW DFT in VASP 6.6.1, at 0 K with no vibrations. rev-vdW-DF2 relaxed the structures, and r²SCAN+rVV10, optB88-vdW and BEEF-vdW are single points on those. These calculations missed our marks against measured monolayers, as their changes of work function are off by 69 to 87%, mostly too negative, and their energies are unchecked. A second, harder search of 55 random layers found a packing over 0.1 eV lower for 3 of them, by up to 0.3 eV (16%). It moved their changes of work function, which depend strongly on the packing, by about 0.14 eV (12%) on average, and by up to 1.6 eV."], "members": [{"member": "R–COOH → RCOO* + H*", "rev-vdW-DF2": -4.3, "r²SCAN+rVV10": -4.62, "optB88-vdW": -4.82, "BEEF-vdW": -3.93}, {"member": "R–PO(OH)₂ → RPO₃H* + H*", "note": "Protons moved as it relaxed. In each cell the molecules have given 2 to the face, where by the equation they give 1. The values are of the relaxed structure.", "rev-vdW-DF2": -6.02, "r²SCAN+rVV10": -6.47, "optB88-vdW": -6.58, "BEEF-vdW": -5.51}, {"member": "R–SH → RS* + H*", "rev-vdW-DF2": -3.68, "r²SCAN+rVV10": -3.93, "optB88-vdW": -4.14, "BEEF-vdW": -3.18}], "agreement": {"margin": 0.1, "all methods": {"on_each_member's_sign": {"agree": 3, "disagree": 0}, "on_each_pair's_order": {"agree": 3, "disagree": 0}}, "r²SCAN+rVV10 against rev-vdW-DF2": {"on_each_member's_sign": {"agree": 3, "disagree": 0}, "on_each_pair's_order": {"agree": 3, "disagree": 0}, "mean_difference": -0.34, "mean_absolute_difference_as_percent_of_the_mean_size": 7.3, "mean_absolute_difference_in_changes_between_members_as_percent_of_their_mean_size": 8.5}, "optB88-vdW against rev-vdW-DF2": {"on_each_member's_sign": {"agree": 3, "disagree": 0}, "on_each_pair's_order": {"agree": 3, "disagree": 0}, "mean_difference": -0.513, "mean_absolute_difference_as_percent_of_the_mean_size": 11.0, "mean_absolute_difference_in_changes_between_members_as_percent_of_their_mean_size": 4.3}, "BEEF-vdW against rev-vdW-DF2": {"on_each_member's_sign": {"agree": 3, "disagree": 0}, "on_each_pair's_order": {"agree": 3, "disagree": 0}, "mean_difference": 0.46, "mean_absolute_difference_as_percent_of_the_mean_size": 9.9, "mean_absolute_difference_in_changes_between_members_as_percent_of_their_mean_size": 6.0}}}, {"quantity": "the change of work function, in eV", "methods_and_checks": ["Plane-wave PAW DFT in VASP 6.6.1, at 0 K with no vibrations. rev-vdW-DF2 relaxed the structures, and r²SCAN+rVV10, optB88-vdW and BEEF-vdW are single points on those. These calculations missed our marks against measured monolayers, as their changes of work function are off by 69 to 87%, mostly too negative, and their energies are unchecked. A second, harder search of 55 random layers found a packing over 0.1 eV lower for 3 of them, by up to 0.3 eV (16%). It moved their changes of work function, which depend strongly on the packing, by about 0.14 eV (12%) on average, and by up to 1.6 eV."], "members": [{"member": "R–COOH → RCOO* + H*", "rev-vdW-DF2": -1.47, "r²SCAN+rVV10": -1.44, "optB88-vdW": -1.46, "BEEF-vdW": -1.36}, {"member": "R–PO(OH)₂ → RPO₃H* + H*", "note": "Protons moved as it relaxed. In each cell the molecules have given 2 to the face, where by the equation they give 1. The values are of the relaxed structure.", "rev-vdW-DF2": -0.26, "r²SCAN+rVV10": -0.14, "optB88-vdW": -0.24, "BEEF-vdW": -0.06}, {"member": "R–SH → RS* + H*", "rev-vdW-DF2": -0.8, "r²SCAN+rVV10": -0.74, "optB88-vdW": -0.79, "BEEF-vdW": -0.67}], "agreement": {"margin": 0.3, "all methods": {"on_each_member's_sign": {"agree": 2, "disagree": 0, "too_close_to_tell": 1}, "on_each_pair's_order": {"agree": 3, "disagree": 0}}, "r²SCAN+rVV10 against rev-vdW-DF2": {"on_each_member's_sign": {"agree": 2, "disagree": 0, "too_close_to_tell": 1}, "on_each_pair's_order": {"agree": 3, "disagree": 0}, "mean_difference": 0.07, "mean_absolute_difference_as_percent_of_the_mean_size": 8.3, "mean_absolute_difference_in_changes_between_members_as_percent_of_their_mean_size": 7.4}, "optB88-vdW against rev-vdW-DF2": {"on_each_member's_sign": {"agree": 2, "disagree": 0, "too_close_to_tell": 1}, "on_each_pair's_order": {"agree": 3, "disagree": 0}, "mean_difference": 0.0133, "mean_absolute_difference_as_percent_of_the_mean_size": 1.6, "mean_absolute_difference_in_changes_between_members_as_percent_of_their_mean_size": 0.8}, "BEEF-vdW against rev-vdW-DF2": {"on_each_member's_sign": {"agree": 2, "disagree": 0, "too_close_to_tell": 1}, "on_each_pair's_order": {"agree": 3, "disagree": 0}, "mean_difference": 0.147, "mean_absolute_difference_as_percent_of_the_mean_size": 17.4, "mean_absolute_difference_in_changes_between_members_as_percent_of_their_mean_size": 7.4}}}]}